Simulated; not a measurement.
{"formula": "Sr3P2S8", "space_group": "R-3c", "property": "infrared spectrum", "method": {"name": "r²SCAN+rVV10, from the harmonic vibrations at Γ and the Born charges, with the response to a field in r²SCAN", "program": "dft", "known_error": "In our tests of r²SCAN on 200 measured infrared and Raman lines of 41 crystals, half of the frequencies were within 1.6% and nine in ten within 7%, soft ones worst, but no intensity was compared with a measurement."}, "notes": ["By symmetry, the optical modes are 6A1g + 13Eg, seen in Raman spectra alone; 6A2u + 12Eu, seen in infrared spectra alone; and 6A1u + 7A2g, seen in neither.", "Only a few kinds of bond are examined in naming a mode's motion, so it may also stretch others.", "The lines are at their harmonic, transverse frequencies. Stability away from Γ wasn't calculated. Intensities are areas, averaged over directions and for a mole of the formula as it's written. A relative one has the largest as 100, and is null where symmetry forbids the line. Brackets give the direction of the field that is absorbed. Only the main shares of the kinetic energy are given.", "The remaining notes are on the crystal's structure and ground state.", "The gap in r²SCAN+rVV10 is typically 20 to 30% too narrow, by our tests."], "structure": {"cell": {"a": 9.213, "c": 27.458}, "sites": [["Sr", "18e", 0.3184, 0, 0.25], ["P", "12c", 0, 0, 0.1588], ["S", "12c", 0, 0, 0.0833], ["S", "36f", 0.0357, 0.2253, 0.683]], "relaxed_in": "r²SCAN+rVV10", "starting_structure": "a guess, made by putting other elements into another crystal's structure, and relaxing or resizing it with learned potentials"}, "values": {"infrared_active_lines": 18, "strongest_line_cm-1": 564, "its_intensity_km_per_mol": 1360, "total_intensity_km_per_mol": 3347, "highest_polar_longitudinal_frequency_cm-1": 587, "lines": [{"frequency_cm-1": 47, "symmetry": "Eu (⊥ c)", "relative_intensity": 2, "raman_active": false, "kinetic_energy": "S 46%, Sr 43%"}, {"frequency_cm-1": 63, "symmetry": "Eg", "relative_intensity": null, "raman_active": true, "kinetic_energy": "Sr 61%, S 35%"}, {"frequency_cm-1": 65, "symmetry": "A2g", "relative_intensity": null, "raman_active": false, "kinetic_energy": "S 66%, Sr 19%", "motion": "shifts PS₄ groups"}, {"frequency_cm-1": 74, "symmetry": "A1g", "relative_intensity": null, "raman_active": true, "kinetic_energy": "Sr 78%, S 16%"}, {"frequency_cm-1": 75, "symmetry": "A2u (∥ c)", "relative_intensity": 1, "raman_active": false, "kinetic_energy": "S 56%, Sr 42%"}, {"frequency_cm-1": 82, "symmetry": "Eu (⊥ c)", "relative_intensity": 2, "raman_active": false, "kinetic_energy": "S 51%, Sr 43%"}, {"frequency_cm-1": 82, "symmetry": "Eg", "relative_intensity": null, "raman_active": true, "kinetic_energy": "Sr 73%, S 25%"}, {"frequency_cm-1": 86, "symmetry": "Eg", "relative_intensity": null, "raman_active": true, "kinetic_energy": "Sr 79%, S 16%"}, {"frequency_cm-1": 88, "symmetry": "A1u", "relative_intensity": null, "raman_active": false, "kinetic_energy": "S 54%, Sr 44%"}, {"frequency_cm-1": 105, "symmetry": "A2g", "relative_intensity": null, "raman_active": false, "kinetic_energy": "Sr 77%, S 23%"}, {"frequency_cm-1": 106, "symmetry": "Eu (⊥ c)", "relative_intensity": 16, "raman_active": false, "kinetic_energy": "Sr 51%, S 44%"}, {"frequency_cm-1": 110, "symmetry": "Eg", "relative_intensity": null, "raman_active": true, "kinetic_energy": "S 73%, P 20%", "motion": "shifts PS₄ groups"}, {"frequency_cm-1": 117, "symmetry": "A1g", "relative_intensity": null, "raman_active": true, "kinetic_energy": "S 75%", "motion": "shifts PS₄ groups"}, {"frequency_cm-1": 122, "symmetry": "Eg", "relative_intensity": null, "raman_active": true, "kinetic_energy": "S 69%, Sr 24%"}, {"frequency_cm-1": 122, "symmetry": "A2u (∥ c)", "relative_intensity": 14, "raman_active": false, "kinetic_energy": "Sr 76%, S 22%"}, {"frequency_cm-1": 126, "symmetry": "A1u", "relative_intensity": null, "raman_active": false, "kinetic_energy": "S 47%, Sr 37%, P 15%"}, {"frequency_cm-1": 133, "symmetry": "Eu (⊥ c)", "relative_intensity": 9, "raman_active": false, "kinetic_energy": "Sr 77%, S 18%"}, {"frequency_cm-1": 143, "symmetry": "Eg", "relative_intensity": null, "raman_active": true, "kinetic_energy": "S 77%"}, {"frequency_cm-1": 150, "symmetry": "Eu (⊥ c)", "relative_intensity": 13, "raman_active": false, "kinetic_energy": "S 73%, Sr 21%"}, {"frequency_cm-1": 150, "symmetry": "A2g", "relative_intensity": null, "raman_active": false, "kinetic_energy": "Sr 84%"}, {"frequency_cm-1": 154, "symmetry": "Eu (⊥ c)", "relative_intensity": 1, "raman_active": false, "kinetic_energy": "S 92%", "motion": "turns PS₄ groups"}, {"frequency_cm-1": 170, "symmetry": "Eg", "relative_intensity": null, "raman_active": true, "kinetic_energy": "S 72%, Sr 27%"}, {"frequency_cm-1": 172, "symmetry": "A1u", "relative_intensity": null, "raman_active": false, "kinetic_energy": "S 68%, Sr 18%"}, {"frequency_cm-1": 186, "symmetry": "A2u (∥ c)", "relative_intensity": 7, "raman_active": false, "kinetic_energy": "S 56%, Sr 30%"}, {"frequency_cm-1": 206, "symmetry": "A1g", "relative_intensity": null, "raman_active": true, "kinetic_energy": "S 82%", "motion": "turns PS₄ groups"}, {"frequency_cm-1": 211, "symmetry": "A2g", "relative_intensity": null, "raman_active": false, "kinetic_energy": "S 75%, Sr 19%", "motion": "turns PS₄ groups"}, {"frequency_cm-1": 221, "symmetry": "Eu (⊥ c)", "relative_intensity": 0, "raman_active": false, "kinetic_energy": "S 90%", "motion": "bends PS₄ groups"}, {"frequency_cm-1": 234, "symmetry": "Eg", "relative_intensity": null, "raman_active": true, "kinetic_energy": "S 89%", "motion": "bends PS₄ groups"}, {"frequency_cm-1": 235, "symmetry": "Eu (⊥ c)", "relative_intensity": 0, "raman_active": false, "kinetic_energy": "S 95%", "motion": "bends PS₄ groups"}, {"frequency_cm-1": 238, "symmetry": "Eg", "relative_intensity": null, "raman_active": true, "kinetic_energy": "S 87%", "motion": "bends PS₄ groups"}, {"frequency_cm-1": 280, "symmetry": "Eu (⊥ c)", "relative_intensity": 0, "raman_active": false, "kinetic_energy": "S 87%", "motion": "bends PS₄ groups"}, {"frequency_cm-1": 284, "symmetry": "A2g", "relative_intensity": null, "raman_active": false, "kinetic_energy": "S 91%", "motion": "bends PS₄ groups"}, {"frequency_cm-1": 284, "symmetry": "A2u (∥ c)", "relative_intensity": 12, "raman_active": false, "kinetic_energy": "S 87%", "motion": "bends PS₄ groups"}, {"frequency_cm-1": 284, "symmetry": "Eu (⊥ c)", "relative_intensity": 14, "raman_active": false, "kinetic_energy": "S 86%", "motion": "bends PS₄ groups"}, {"frequency_cm-1": 291, "symmetry": "Eg", "relative_intensity": null, "raman_active": true, "kinetic_energy": "S 93%", "motion": "bends PS₄ groups"}, {"frequency_cm-1": 293, "symmetry": "A1g", "relative_intensity": null, "raman_active": true, "kinetic_energy": "S 93%", "motion": "bends PS₄ groups"}, {"frequency_cm-1": 293, "symmetry": "A1u", "relative_intensity": null, "raman_active": false, "kinetic_energy": "S 95%", "motion": "bends PS₄ groups"}, {"frequency_cm-1": 294, "symmetry": "Eg", "relative_intensity": null, "raman_active": true, "kinetic_energy": "S 93%", "motion": "bends PS₄ groups"}, {"frequency_cm-1": 411, "symmetry": "A2g", "relative_intensity": null, "raman_active": false, "kinetic_energy": "S 100%", "motion": "stretches P–S symmetrically"}, {"frequency_cm-1": 412, "symmetry": "A2u (∥ c)", "relative_intensity": 0, "raman_active": false, "kinetic_energy": "S 99%", "motion": "stretches P–S symmetrically"}, {"frequency_cm-1": 413, "symmetry": "A1g", "relative_intensity": null, "raman_active": true, "kinetic_energy": "S 100%", "motion": "stretches P–S symmetrically"}, {"frequency_cm-1": 413, "symmetry": "A1u", "relative_intensity": null, "raman_active": false, "kinetic_energy": "S 99%", "motion": "stretches P–S symmetrically"}, {"frequency_cm-1": 534, "symmetry": "A1g", "relative_intensity": null, "raman_active": true, "kinetic_energy": "P 65%, S 35%", "motion": "stretches P–S antisymmetrically"}, {"frequency_cm-1": 535, "symmetry": "A2u (∥ c)", "relative_intensity": 54, "raman_active": false, "kinetic_energy": "P 64%, S 36%", "motion": "stretches P–S antisymmetrically"}, {"frequency_cm-1": 542, "symmetry": "A1u", "relative_intensity": null, "raman_active": false, "kinetic_energy": "P 63%, S 37%", "motion": "stretches P–S antisymmetrically"}, {"frequency_cm-1": 551, "symmetry": "A2g", "relative_intensity": null, "raman_active": false, "kinetic_energy": "P 65%, S 35%", "motion": "stretches P–S antisymmetrically"}, {"frequency_cm-1": 551, "symmetry": "Eg", "relative_intensity": null, "raman_active": true, "kinetic_energy": "P 64%, S 36%", "motion": "stretches P–S antisymmetrically"}, {"frequency_cm-1": 552, "symmetry": "Eu (⊥ c)", "relative_intensity": 0, "raman_active": false, "kinetic_energy": "P 64%, S 36%", "motion": "stretches P–S antisymmetrically"}, {"frequency_cm-1": 564, "symmetry": "Eu (⊥ c)", "relative_intensity": 100, "raman_active": false, "kinetic_energy": "P 64%, S 36%", "motion": "stretches P–S antisymmetrically"}, {"frequency_cm-1": 567, "symmetry": "Eg", "relative_intensity": null, "raman_active": true, "kinetic_energy": "P 64%, S 36%", "motion": "stretches P–S antisymmetrically"}]}, "ground_state": {"method": "r²SCAN+rVV10", "program": "dft", "energy_above_hull_meV_per_atom": 0, "magnetic_order": "none"}, "notes_on_the_results": {"notes": ["The Born charges, as means over directions and each element's atoms, are 2.38 for Sr, 2.36 for P and −1.48 for S. A line's dipole needn't follow from the mean Born charges, since their principal values run from 1.64 to 2.95 for Sr and from −2.01 to −1.12 for S.", "The remaining notes are on the crystal's structure and ground state.", "An estimate puts this formula's other structure higher. It rests on a stored DFT result in the DFT code's r²SCAN, shifted by a fit to the scale of the DFT code's r²SCAN+rVV10. Only the shift depends on a structure that a learned potential relaxed."]}, "run_times": {"this_property": ["r²SCAN+rVV10 finite-difference Γ-point phonons with their ground state (26 atoms, 16 k-points): 86 s on 16 vCPUs (AMD EPYC).", "r²SCAN DFPT permittivity and Born charges with their ground state (26 atoms, 16 k-points, further k-points of its own for the field's response): 20 s on 16 vCPUs (AMD EPYC).", "Together these used 28 vCPU-minutes."]}}